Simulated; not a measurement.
{"formula": "Ag(OH)F", "space_group": "P2_12_12_1", "property": "effective masses", "method": {"name": "r²SCAN without spin–orbit coupling or phonons, as the bare bands' conductivity masses, averaged over each edge's carriers at 300 K", "program": "The DFT code and BoltzTraP2 26.3.1", "known_error": "We have no test on magnets, whose masses depend strongly on the functional."}, "notes": ["A carrier's mass is the harmonic mean over directions.", "The distance to the next band is the least at one k-point, among the states within 0.1 eV of the edge.", "The moments are held in their order, which a real crystal may have lost at 300 K. Another order, even of nearly the same energy, can halve or double a heavy mass.", "Coordinates of k are in the reciprocal axes of the conventional cell.", "The remaining notes are on the crystal's structure and ground state.", "r²SCAN can choose the wrong magnetic order, or give one to a crystal that really has none."], "caution": "Some of these results are doubtful; see the notes after them.", "structure": {"cell": {"a": 4.866, "b": 5.37, "c": 6.668}, "sites": [["Ag", "4a", 0.232, 0.0257, 0.1277], ["O", "4a", 0.0028, 0.3709, 0.1217], ["H", "4a", 0.1576, 0.4926, 0.1107], ["F", "4a", 0.0844, 0.3326, 0.6214]], "relaxed_in": "r²SCAN", "starting_structure": "a guess, made by putting other elements into another crystal's structure, and relaxing or resizing it with learned potentials"}, "values": {"electron_mass_mₑ": 0.78, "electron_masses_by_direction_mₑ": {"along b": 0.4, "along a": 1.0, "along c": 2.6}, "electron_density_of_states_mass_mₑ": 1.3, "effective_density_of_conduction_states_at_300_K_per_cm3": 3.6e+19, "conduction_bottom_at": "zone-boundary point k = (0.5, 0.5, 0)", "distance_to_the_next_conduction_band_of_its_spin_eV": 0.44, "hole_mass_mₑ": 1.8, "hole_masses_by_direction_mₑ": {"along a": 1.6, "along b": 1.6, "along c": 2.2}, "hole_density_of_states_mass_mₑ": 3.4, "effective_density_of_valence_states_at_300_K_per_cm3": 1.6e+20, "valence_top_at": "near k = (0.24, 0.16, 0)", "distance_to_the_next_valence_band_of_its_spin_eV": 0.45}, "ground_state": {"method": "r²SCAN", "program": "dft", "energy_above_hull_meV_per_atom": 6, "magnetic_order": "antiferromagnetic"}, "notes_on_the_results": {"notes": ["The gap of these bands, 0.11 eV, is well under HSE06's, 1.72, so their edges may be other states than the real ones, or have other shapes.", "The remaining notes are on the crystal's structure and ground state.", "Without a U, the gap in r²SCAN of a compound with moments on an open d shell can be several times too narrow."]}, "run_times": {"this_property": ["r²SCAN single point with band energies, 6 runs (16 atoms, 480 k-points, spin-polarised): from 46 s (bands at 93 k-points) to 79 s (bands at 270 k-points) on 16 vCPUs (Intel Xeon), summing to 6.4 min.", "BoltzTraP2, band interpolation and Boltzmann transport (16 atoms, 8 bands, 588 irreducible k-points): 12 s on 4 vCPUs (Intel Xeon).", "Together these used 1.7 vCPU-hours."]}}